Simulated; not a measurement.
{"series": "Wet etching by HF with H₃O⁺, with 3 further water molecules: SiF₃ bound to SiH₃ through a bridge", "what_changes": "the bridge", "about": "These values are gathered from the members' own records, and the series may have further members that aren't given here. A pair of members is compared in the methods that have both. The methods disagree on it if two put it in opposite orders, each by more than any stated margin, and it's otherwise too close to tell if one is within that margin. Signs are counted likewise. A percentage is null where the mean size is within the margin. Agreement between methods doesn't show that they're right.", "quantities": [{"quantity": "the free-energy barrier at 25 °C, in kJ/mol, as the largest rise from the separate reactants, their complex or an intermediate", "methods_and_checks": ["Each cluster is a free molecule, whose name gives the bond that breaks after a dash, or as atoms 1 and 2 of its SMILES, and one step's rate isn't a film's etch rate. The functionals' values are def2-TZVPD single points by PySCF 2.15.1, in SMD water unless another continuum is named, on B3LYP-D4's structures, which a learned potential proposed, and with B3LYP-D4's vibrations. Any CCSD(T) is Psi4 1.11's DLPNO, with MP2's correction to the basis limit and ωB97M-V's solvation. The separate reactants are the cluster alone, and the etchant with its waters, each at 1 mol/L but for water, which is pure. Every method's barrier is along the path whose top is the lowest found by ωB97M-V, though it may start from a minimum beside that path, and every method's highest free energy is on that same path, which needn't be the lowest by the other methods. These calculations missed their check against measurements. ωB97M-V's barriers are 13 kJ/mol (17%) off on average for molecules in water, and order 49 of 53 clearly different pairs rightly, but its differences are about as far off as the measured ones are large. Against films' etch rates it's 27 kJ/mol (30%) off for Si, Ge and their compounds, and 44 (54%) too low for metals' oxides. It orders only 24 of 35 clear pairs of films rightly, and wrongly makes nitride faster than silica in dilute HF, and Ge slower than Si in H₂O₂.", "The etchant's parts start together, and the cost of bringing them together from a dilute bath is left out."], "members": [{"member": "SiF₃–OSiH₃", "note": "Associative. Its zero leaves out the coming together of HF and H₃O⁺ from a dilute bath, whose free energy is +21 kJ/mol by ωB97M-V at 1 mol/L, from three waters round each. Its record lists a doubt.", "ωB97M-V": 42.4, "PBE0-D3(BJ)": 54.6, "r²SCAN-D4": 45.7, "LC-ωPBE-D3(BJ)": 55.2, "CCSD(T)": 46.7, "ωB97M-V in C-PCM": 54.1}, {"member": "SiF₃–NHSiH₃", "note": "Associative. Its zero leaves out the coming together of HF and H₃O⁺ from a dilute bath, whose free energy is +21 kJ/mol by ωB97M-V at 1 mol/L, from three waters round each. Its record lists a doubt.", "ωB97M-V": 54.8, "PBE0-D3(BJ)": 54.5, "r²SCAN-D4": 54.9, "LC-ωPBE-D3(BJ)": 64.4, "CCSD(T)": 43.8, "ωB97M-V in C-PCM": 51.9}, {"member": "SiF₃–N(SiH₃)₂", "note": "Associative. Its zero leaves out the coming together of HF and H₃O⁺ from a dilute bath, whose free energy is +21 kJ/mol by ωB97M-V at 1 mol/L, from three waters round each.", "ωB97M-V": 44.9, "PBE0-D3(BJ)": 53.9, "r²SCAN-D4": 47.1, "LC-ωPBE-D3(BJ)": 50.5, "CCSD(T)": 53.8, "ωB97M-V in C-PCM": 63.2}, {"member": "SiF₃–CH₂SiH₃", "note": "Associative. Its zero leaves out the coming together of HF and H₃O⁺ from a dilute bath, whose free energy is +21 kJ/mol by ωB97M-V at 1 mol/L, from three waters round each.", "ωB97M-V": 150.2, "PBE0-D3(BJ)": 152.4, "r²SCAN-D4": 139.3, "LC-ωPBE-D3(BJ)": 153.6, "ωB97M-V in C-PCM": 165.9}], "agreement": {"margin": 4.0, "all methods": {"on_each_member's_sign": {"agree": 4, "disagree": 0}, "on_each_pair's_order": {"agree": 3, "disagree": 2, "too_close_to_tell": 1}}, "PBE0-D3(BJ) against ωB97M-V": {"on_each_member's_sign": {"agree": 4, "disagree": 0}, "on_each_pair's_order": {"agree": 3, "disagree": 0, "too_close_to_tell": 3}, "mean_difference": 5.78, "mean_absolute_difference_as_percent_of_the_mean_size": 8.1, "mean_absolute_difference_in_changes_between_members_as_percent_of_their_mean_size": 13.3}, "r²SCAN-D4 against ωB97M-V": {"on_each_member's_sign": {"agree": 4, "disagree": 0}, "on_each_pair's_order": {"agree": 5, "disagree": 0, "too_close_to_tell": 1}, "mean_difference": -1.32, "mean_absolute_difference_as_percent_of_the_mean_size": 5.6, "mean_absolute_difference_in_changes_between_members_as_percent_of_their_mean_size": 13.4}, "LC-ωPBE-D3(BJ) against ωB97M-V": {"on_each_member's_sign": {"agree": 4, "disagree": 0}, "on_each_pair's_order": {"agree": 5, "disagree": 0, "too_close_to_tell": 1}, "mean_difference": 7.85, "mean_absolute_difference_as_percent_of_the_mean_size": 10.7, "mean_absolute_difference_in_changes_between_members_as_percent_of_their_mean_size": 9.7}, "ωB97M-V in C-PCM against ωB97M-V": {"on_each_member's_sign": {"agree": 4, "disagree": 0}, "on_each_pair's_order": {"agree": 3, "disagree": 1, "too_close_to_tell": 2}, "mean_difference": 10.7, "mean_absolute_difference_as_percent_of_the_mean_size": 16.6, "mean_absolute_difference_in_changes_between_members_as_percent_of_their_mean_size": 20.3}, "CCSD(T) against ωB97M-V": {"on_each_member's_sign": {"agree": 3, "disagree": 0}, "on_each_pair's_order": {"agree": 0, "disagree": 1, "too_close_to_tell": 2}, "mean_difference": 0.733, "mean_absolute_difference_as_percent_of_the_mean_size": 17.0, "mean_absolute_difference_in_changes_between_members_as_percent_of_their_mean_size": 160.5}}}, {"quantity": "the path's highest free energy above the separate reactants at 25 °C, in kJ/mol", "methods_and_checks": ["Each cluster is a free molecule, whose name gives the bond that breaks after a dash, or as atoms 1 and 2 of its SMILES, and one step's rate isn't a film's etch rate. The functionals' values are def2-TZVPD single points by PySCF 2.15.1, in SMD water unless another continuum is named, on B3LYP-D4's structures, which a learned potential proposed, and with B3LYP-D4's vibrations. Any CCSD(T) is Psi4 1.11's DLPNO, with MP2's correction to the basis limit and ωB97M-V's solvation. The separate reactants are the cluster alone, and the etchant with its waters, each at 1 mol/L but for water, which is pure. Every method's barrier is along the path whose top is the lowest found by ωB97M-V, though it may start from a minimum beside that path, and every method's highest free energy is on that same path, which needn't be the lowest by the other methods. These calculations missed their check against measurements. ωB97M-V's barriers are 13 kJ/mol (17%) off on average for molecules in water, and order 49 of 53 clearly different pairs rightly, but its differences are about as far off as the measured ones are large. Against films' etch rates it's 27 kJ/mol (30%) off for Si, Ge and their compounds, and 44 (54%) too low for metals' oxides. It orders only 24 of 35 clear pairs of films rightly, and wrongly makes nitride faster than silica in dilute HF, and Ge slower than Si in H₂O₂.", "The etchant's parts start together, and the cost of bringing them together from a dilute bath is left out."], "members": [{"member": "SiF₃–OSiH₃", "ωB97M-V": 42.4, "PBE0-D3(BJ)": 54.6, "r²SCAN-D4": 45.7, "LC-ωPBE-D3(BJ)": 55.2, "CCSD(T)": 46.7, "ωB97M-V in C-PCM": 54.1}, {"member": "SiF₃–NHSiH₃", "ωB97M-V": 34.1, "PBE0-D3(BJ)": 39.4, "r²SCAN-D4": 31.7, "LC-ωPBE-D3(BJ)": 39.3, "CCSD(T)": 39.2, "ωB97M-V in C-PCM": 51.9}, {"member": "SiF₃–N(SiH₃)₂", "ωB97M-V": 44.9, "PBE0-D3(BJ)": 53.9, "r²SCAN-D4": 47.1, "LC-ωPBE-D3(BJ)": 50.5, "CCSD(T)": 53.8, "ωB97M-V in C-PCM": 63.2}, {"member": "SiF₃–CH₂SiH₃", "ωB97M-V": 150.2, "PBE0-D3(BJ)": 152.4, "r²SCAN-D4": 139.3, "LC-ωPBE-D3(BJ)": 153.6, "ωB97M-V in C-PCM": 165.9}], "agreement": {"margin": 4.0, "all methods": {"on_each_member's_sign": {"agree": 4, "disagree": 0}, "on_each_pair's_order": {"agree": 4, "disagree": 1, "too_close_to_tell": 1}}, "PBE0-D3(BJ) against ωB97M-V": {"on_each_member's_sign": {"agree": 4, "disagree": 0}, "on_each_pair's_order": {"agree": 5, "disagree": 0, "too_close_to_tell": 1}, "mean_difference": 7.18, "mean_absolute_difference_as_percent_of_the_mean_size": 10.6, "mean_absolute_difference_in_changes_between_members_as_percent_of_their_mean_size": 9.6}, "r²SCAN-D4 against ωB97M-V": {"on_each_member's_sign": {"agree": 4, "disagree": 0}, "on_each_pair's_order": {"agree": 5, "disagree": 0, "too_close_to_tell": 1}, "mean_difference": -1.95, "mean_absolute_difference_as_percent_of_the_mean_size": 6.9, "mean_absolute_difference_in_changes_between_members_as_percent_of_their_mean_size": 13.5}, "LC-ωPBE-D3(BJ) against ωB97M-V": {"on_each_member's_sign": {"agree": 4, "disagree": 0}, "on_each_pair's_order": {"agree": 5, "disagree": 0, "too_close_to_tell": 1}, "mean_difference": 6.75, "mean_absolute_difference_as_percent_of_the_mean_size": 9.9, "mean_absolute_difference_in_changes_between_members_as_percent_of_their_mean_size": 8.2}, "ωB97M-V in C-PCM against ωB97M-V": {"on_each_member's_sign": {"agree": 4, "disagree": 0}, "on_each_pair's_order": {"agree": 4, "disagree": 0, "too_close_to_tell": 2}, "mean_difference": 15.9, "mean_absolute_difference_as_percent_of_the_mean_size": 23.4, "mean_absolute_difference_in_changes_between_members_as_percent_of_their_mean_size": 6.2}, "CCSD(T) against ωB97M-V": {"on_each_member's_sign": {"agree": 3, "disagree": 0}, "on_each_pair's_order": {"agree": 2, "disagree": 0, "too_close_to_tell": 1}, "mean_difference": 6.1, "mean_absolute_difference_as_percent_of_the_mean_size": 15.1, "mean_absolute_difference_in_changes_between_members_as_percent_of_their_mean_size": 42.6}}}]}